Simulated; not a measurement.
{"series": "Ordered monolayers: R = 11-aminoundecyl; bare Co(0001); 5.44 molecules per nm²", "what_changes": "the head", "about": "These values are gathered from the members' own records, and the series may have further members that aren't given here. A pair of members is compared in the methods that have both. The methods disagree on it if two put it in opposite orders, each by more than any stated margin, and it's otherwise too close to tell if one is within that margin. Signs are counted likewise. A percentage is null where the mean size is within the margin. Agreement between methods doesn't show that they're right.", "quantities": [{"quantity": "the energy of the equation, per molecule, in eV", "methods_and_checks": ["Plane-wave PAW DFT in VASP 6.6.1, at 0 K with no vibrations. rev-vdW-DF2 relaxed the structures, and r²SCAN+rVV10, optB88-vdW and BEEF-vdW are single points on those. These calculations missed our marks against measured monolayers, as their changes of work function are off by 69 to 87%, mostly too negative, and their energies are unchecked. A second, harder search of 55 random layers found a packing over 0.1 eV lower for 3 of them, by up to 0.3 eV (16%). It moved their changes of work function, which depend strongly on the packing, by about 0.14 eV (12%) on average, and by up to 1.6 eV."], "members": [{"member": "R–COOH → RCOO* + ½ H₂", "rev-vdW-DF2": -1.98, "r²SCAN+rVV10": -2.09, "optB88-vdW": -2.5, "BEEF-vdW": -1.37}, {"member": "R–SH → RS* + ½ H₂", "rev-vdW-DF2": -2.65, "r²SCAN+rVV10": -2.71, "optB88-vdW": -3.0, "BEEF-vdW": -1.92}], "agreement": {"margin": 0.1, "all methods": {"on_each_member's_sign": {"agree": 2, "disagree": 0}, "on_each_pair's_order": {"agree": 1, "disagree": 0}}, "r²SCAN+rVV10 against rev-vdW-DF2": {"on_each_member's_sign": {"agree": 2, "disagree": 0}, "on_each_pair's_order": {"agree": 1, "disagree": 0}, "mean_difference": -0.085, "mean_absolute_difference_as_percent_of_the_mean_size": 3.7, "mean_absolute_difference_in_changes_between_members_as_percent_of_their_mean_size": 7.5}, "optB88-vdW against rev-vdW-DF2": {"on_each_member's_sign": {"agree": 2, "disagree": 0}, "on_each_pair's_order": {"agree": 1, "disagree": 0}, "mean_difference": -0.435, "mean_absolute_difference_as_percent_of_the_mean_size": 18.8, "mean_absolute_difference_in_changes_between_members_as_percent_of_their_mean_size": 25.4}, "BEEF-vdW against rev-vdW-DF2": {"on_each_member's_sign": {"agree": 2, "disagree": 0}, "on_each_pair's_order": {"agree": 1, "disagree": 0}, "mean_difference": 0.67, "mean_absolute_difference_as_percent_of_the_mean_size": 28.9, "mean_absolute_difference_in_changes_between_members_as_percent_of_their_mean_size": 17.9}}}, {"quantity": "the change of work function, in eV", "methods_and_checks": ["Plane-wave PAW DFT in VASP 6.6.1, at 0 K with no vibrations. rev-vdW-DF2 relaxed the structures, and r²SCAN+rVV10, optB88-vdW and BEEF-vdW are single points on those. These calculations missed our marks against measured monolayers, as their changes of work function are off by 69 to 87%, mostly too negative, and their energies are unchecked. A second, harder search of 55 random layers found a packing over 0.1 eV lower for 3 of them, by up to 0.3 eV (16%). It moved their changes of work function, which depend strongly on the packing, by about 0.14 eV (12%) on average, and by up to 1.6 eV."], "members": [{"member": "R–COOH → RCOO* + ½ H₂", "rev-vdW-DF2": -2.37, "r²SCAN+rVV10": -2.39, "optB88-vdW": -2.3, "BEEF-vdW": -2.12}, {"member": "R–SH → RS* + ½ H₂", "rev-vdW-DF2": -1.59, "r²SCAN+rVV10": -1.65, "optB88-vdW": -1.53, "BEEF-vdW": -1.39}], "agreement": {"margin": 0.3, "all methods": {"on_each_member's_sign": {"agree": 2, "disagree": 0}, "on_each_pair's_order": {"agree": 1, "disagree": 0}}, "r²SCAN+rVV10 against rev-vdW-DF2": {"on_each_member's_sign": {"agree": 2, "disagree": 0}, "on_each_pair's_order": {"agree": 1, "disagree": 0}, "mean_difference": -0.04, "mean_absolute_difference_as_percent_of_the_mean_size": 2.0, "mean_absolute_difference_in_changes_between_members_as_percent_of_their_mean_size": 5.1}, "optB88-vdW against rev-vdW-DF2": {"on_each_member's_sign": {"agree": 2, "disagree": 0}, "on_each_pair's_order": {"agree": 1, "disagree": 0}, "mean_difference": 0.065, "mean_absolute_difference_as_percent_of_the_mean_size": 3.3, "mean_absolute_difference_in_changes_between_members_as_percent_of_their_mean_size": 1.3}, "BEEF-vdW against rev-vdW-DF2": {"on_each_member's_sign": {"agree": 2, "disagree": 0}, "on_each_pair's_order": {"agree": 1, "disagree": 0}, "mean_difference": 0.225, "mean_absolute_difference_as_percent_of_the_mean_size": 11.4, "mean_absolute_difference_in_changes_between_members_as_percent_of_their_mean_size": 6.4}}}]}